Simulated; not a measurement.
{"formula": "Ca6CoN5", "space_group": "P6_3/mcm", "property": "magnetic ground state among collinear orders", "method": {"name": "r²SCAN", "program": "dft", "known_error": "On insulators without a U in our tests, it told rightly whether a magnet has a net moment or is an antiferromagnet in 124 of 135, missed measured ordered moments by 0.4 μB on average, and gave an order to 9 of 22 that really have none. Its competing phases and elements may have used one too. Put on one zero, their energies agreed within 0.13 meV per atom in nine of ten, but about one magnetic run in fifty ended in another state."}, "notes": ["The moments are spins alone, and a site's is that within a sphere whose radius is about 0.4 of its atom's shortest bond.", "A label such as N2 counts that element's sites, in the structure's order."], "caution": "Some of these results are doubtful; see the notes after them.", "values": {"magnetic_order": "antiferromagnetic", "kind_of_order_is_decided_in_this_method": true, "net_moment_μB_per_formula_unit": 0.0, "site_moments_μB": {"Co": [2.31, -2.31], "N2": [0.3, -0.3]}, "list_of_orders": [{"order": "the ground state's order (spins opposed in all of the Co–Co pairs at 6.04 Å and 2/3 at 6.23 Å)", "energy_meV_per_magnetic_atom": -5.6}, {"order": "spins opposed in half of the Co–Co pairs at 6.04 Å and 2/3 at 6.23 Å", "energy_meV_per_magnetic_atom": -4.8}, {"order": "spins opposed in none of the Co–Co pairs at 6.04 Å and 2/3 at 6.23 Å", "energy_meV_per_magnetic_atom": -3.9}, {"order": "spins opposed in all of the Co–Co pairs at 6.04 Å and none at 6.23 Å", "energy_meV_per_magnetic_atom": -3.3}, {"order": "parallel spins", "energy_meV_per_magnetic_atom": 0}]}, "structure": {"cell": {"a": 6.234, "c": 12.082}, "sites": [["Ca", "12k", 0.4003, 0, 0.1221], ["Co", "2a", 0, 0, 0.25], ["N", "4d", "1/3", "2/3", 0], ["N", "6g", 0.7085, 0, 0.25]], "relaxed_in": "r²SCAN", "starting_structure": "a guess, made by putting other elements into another crystal's structure, and relaxing or resizing it with learned potentials"}, "ground_state": {"method": "r²SCAN", "program": "dft", "energy_above_hull_meV_per_atom": 0}, "notes_on_the_results": {"notes": ["By their coarse meshes of k-points, the list's energies can be several meV off.", "Spins are opposed in all of the Co–Co pairs at 6.04 Å and in 2/3 at 6.23 Å. The spins form alternating (102) layers, 4.0 Å apart. With its spins parallel, the net moment is 4.00 μB per formula unit, which counts the spin outside the spheres too.", "This is the lowest state found from seven collinear starts. The list's distances and energies, per Co, are from rougher runs with fewer k-points, on the structure relaxed from parallel spins. With the full k-points, and relaxed only where that promised a gain, this state lies 5.7 meV per Co below parallel spins. Relaxing this order promised next to no gain, so its structure is the one to which the parallel start relaxed. The list leaves out further states, from −1.7 up.", "Without a U, the gap in r²SCAN of a compound with moments on an open d shell can be several times too narrow."]}}